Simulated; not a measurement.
{"formula": "Th3Pt4Al4", "space_group": "Immm", "property": "orbital make-up of the electronic states", "method": {"name": "r²SCAN, with Löwdin's projections of the states", "program": "our DFT code", "known_error": "In our tests on 61 crystals, our DFT code and VASP agreed within 0.05 eV on a centre and 1 point on a share nine times in ten, but another choice of orbitals often changes a share by 10 to 60% of itself, and typically moves a centre by 0.1 eV, or by 0.3 for an early metal's d and 0.7 for a metal's p."}, "notes": ["Our DFT code projects the states on free atoms' orbitals, made orthogonal by Löwdin's method, and our own script averages over energy, so counts and shares are approximate.", "A shell's centre is the mean energy of the middle 80% of its filled states, over all its element's atoms, and its marks are the means around their 10% and 90% points. Its count includes its share of the bonds, so a formally empty shell has one too.", "Energies are from the Fermi level, and states are counted down to −12 eV, or −17 for Th 6d and Al 3p. A shell may have gaps between its marks, so its centre is a mean and needn't be a level. Weight in a distant band can pull a mark far out, and the centre too.", "Densities of states are of both spins, and are converged to about 5%, except beside narrow peaks and in dips. Those at the Fermi level are averaged over about 0.1 eV, so beside a steep edge they take in its tail.", "The rest of the states lies in shells that aren't named, such as most elements' outer s, or in no orbital, as between the atoms. Most metals' empty p shells aren't projected on, so their neighbours' counts and shares take in part of that weight.", "The d shell of Th is wide enough to take in part of the neighbours' states, so its weight in the filled states and at the Fermi level can be too high.", "The f shell of Th is empty in the free atom, so its count is mixed in from other states, and its weight in the filled states and at the Fermi level depends much on the projection.", "These states are calculated without spin–orbit coupling, which would split Pt 5d, Th 5f and Th 6d."], "values": {"filled_shells": {"Th 6d": {"electrons_per_atom": 2.8, "centre_eV": -2.99, "lower_mark_eV": -6.2, "upper_mark_eV": -0.3}, "Th 5f": {"electrons_per_atom": 0.6, "centre_eV": -2.32, "lower_mark_eV": -4.7, "upper_mark_eV": -0.2}, "Pt 5d": {"electrons_per_atom": 8.9, "centre_eV": -4.09, "lower_mark_eV": -5.3, "upper_mark_eV": -2.8}, "Al 3p": {"electrons_per_atom": 2.1, "centre_eV": -3.26, "lower_mark_eV": -6.7, "upper_mark_eV": -0.6}}, "states_at_the_fermi_level_per_eV_per_atom": 0.58, "mean_states_per_eV_per_atom_in_ranges_from_the_fermi_level": {"−1.5 to 0 eV": 0.53, "−0.3 to 0 eV": 0.6, "0 to 0.3 eV": 0.57, "0 to 1.5 eV": 0.48}, "shares_at_the_fermi_level_percent": {"Th 6d": 44, "Al 3p": 20, "Th 5f": 12, "Pt 5d": 9, "the rest": 16}, "states_at_the_fermi_level_per_eV_per_atom_of_its_element": {"Th 6d": 0.93, "Th 5f": 0.25, "Pt 5d": 0.15, "Al 3p": 0.31}}, "structure": {"cell": {"a": 4.206, "b": 7.276, "c": 14.424}, "sites": [["Th", "2a", 0, 0, 0], ["Th", "4j", 0.5, 0, 0.3804], ["Pt", "4h", 0, 0.2104, 0.5], ["Pt", "4i", 0, 0, 0.2194], ["Al", "8l", 0, 0.3074, 0.3221]], "relaxed_in": "r²SCAN", "starting_structure": "a guess, made by putting other elements into another crystal's structure, and relaxing or resizing it with learned potentials"}, "ground_state": {"method": "r²SCAN", "program": "our DFT code", "energy_above_hull_meV_per_atom": 0, "magnetic_order": "none"}, "notes_on_the_results": {"notes": ["Within 1.5 eV of the Fermi level the density of states, per eV and atom and averaged over about 0.1 eV, is highest (0.63) at −0.10 eV. Within 1.5 eV of the Fermi level it is lowest (0.34) at +1.10 eV."]}, "run_times": {"this_property": ["Our DFT code, r²SCAN single point with density of states (11 atoms, 9×9×9 k-mesh, 16×16×16 k-mesh for the density of states): 41 s on 16 vCPUs (AMD EPYC)."]}}